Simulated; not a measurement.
{"series": "Thermal ALD on IrAl(110) with Al(CH3)2Cl and then H2", "what_changes": "the metal's precursor", "about": "These values are gathered from the members' own records, and the series may have further members that aren't given here. A pair of members is compared in the methods that have both. The methods disagree on it if two put it in opposite orders, each by more than any stated margin, and it's otherwise too close to tell if one is within that margin. Signs are counted likewise. A percentage is null where the mean size is within the margin. Agreement between methods doesn't show that they're right.", "quantities": [{"quantity": "the lowest temperature at which the film grows, limited or not, in K", "methods_and_checks": ["Our own mean-field simulations of thermal ALD on one face of the film, every 25 °C from 50 to 650 °C, with rate constants from plane-wave DFT: rev-vdW-DF2's structures and vibrations, and each functional's single points. Doses are 10 Pa of the precursor for 2 s and 100 Pa of each co-reactant for 10 s. optB88-vdW is close kin to rev-vdW-DF2, and RPBE has no dispersion, which can give a molecule a false barrier to landing. The model has only the film's own surface and buries free carbon only where a quantity says so, so it can miss the decomposition that ends a real window. It assumes that by-products never return, so that an uphill cycle can run, that a dose of Si or B limits itself, and that just one layer of a compound film can react in a cycle, and mixes freely. It also assumes that H and a co-reactant's own species don't crowd the precursor's, though in DFT's layers they do. Many windows rest on that, so a note gives rev-vdW-DF2's value with shared crowding where it differs. Each cycle has its own list of steps, whose choice can change a carbon-bearing precursor's growth hundreds of times, and decide whether there is any. A full layer can jam, since a step's products need their whole size in it, which can give a false lack of growth. Growth counts as the film's where it's near its composition, the precursor doesn't go on depositing with its residues, and no one foreign solid stays favoured, with over one atom a nm² of its foreign elements on the face, through all the doses (in unlimited growth, the precursor's) of the last cycle, or of most of the last ones where they swing. One usually is after some dose, so a real film may be impure. Growth doesn't count as self-limited where a longer dose of the precursor, or of a co-reactant with Al or Zn, was found to raise the deposit steeply, to several layers. All four functionals put every checked deposition from a halide, a carbonyl or RuO4 too far uphill, by about half of its enthalpy's mean size, so a lack of growth, or etching, may be false even where they agree. This model missed our pass mark against published processes (70% of each outcome right, and temperatures within 50 K, better than guessing their median and 75% in order). So did an earlier version, whose cases guided its changes. It ran at its own doses, on flat faces, and is fitted to no case, but wasn't built blind to any. Growth counted, self-limited or not, at any temperature that the paper tried, unless one foreign solid stayed favoured. The figures are rev-vdW-DF2's. Its new cases are too few for a pass. Of 6 processes that grew the metal, it grew it in 3, but all of those are just old cases with one more dose. In 6 that grew an oxide or a nitride, it grew no metal, but nothing else either. For 7 precursors, its temperatures of decomposition were a mean 219 K from the published ones (42% of the absolute temperature; +162 K with its sign), or 120 K (23%; +40 K) if their carbon can become graphite, against 85 K for guessing their median. Many of the published ones are only upper bounds, and one is disputed. On the old cases, which are no test of the changes, it grew the metal in 19 of the 24 that did (RPBE in 4, and rev-vdW-DF2 in 2 if every adsorbate crowds every other), and wrongly in 3 of the 11 that didn't. It was off by 78 K (16%; +58 K) in 18 lowest reported temperatures of growth, against 47 K for guessing, and by 267 K (50%; +255 K) in 8 of decomposition, or 126 K (24%; +37 K) with graphite, against 86 K. Temperatures outside 50 to 650 °C count as those ends, and without graphite 9 of the 15 precursors didn't decompose below 650 °C. Most of the processes that grew the metal burn the ligands of Ru, Rh or Ir, and none confirms the model's growth from a chloride, or of a silicide or an aluminide. The model also missed our pass mark on published processes for Co, Cu, Ni, Pt, W and four nitrides, with no silicide or aluminide among them. They were listed beforehand, but the model was then changed after runs on closely related cycles, and a few weren't calculated. In rev-vdW-DF2 it grew the metal in 13 of 15 that did (7 if every adsorbate crowds every other, and 4 in RPBE), though two of those were only a Cu precursor's own decomposition. The count stayed at 13 until more of nitrogen's steps were added, which made it 14, but that came after these results had been seen, so the gain is no test. It grew the metal in just 2 of 12 more that had been set aside as poorer tests. It grew a conducting nitride in 2 of 10 that did, and only from 450 °C. Of 28 that gave an oxide, another nitride or nothing, it wrongly grew the conductor in 11 (4 with that crowding), and nothing in 14. With O₂ or O₃ as the only co-reactant, all 12 processes of Co, Cu, Ni and W really gave oxides, but it gave the metal in 7. It was off by a mean 122 K (23% of the absolute temperature; +89 K with its sign) in 11 lowest reported temperatures of growth, most of all on the nitrides, against 79 K for guessing their median. In 11 temperatures of decomposition, many only bounds and none on Cu or Ni, it was off by 264 K (51%; +264 K), or 135 K (26%; +84 K) with graphite, against 66 K. Those figures count as 650 °C the 2 that didn't grow below that, and the 7 that didn't decompose (1 with graphite)."], "members": [{"member": "Ir(C2H4)2Cp", "note": "None up to 923 K in RPBE. With shared crowding, 648 K. The cycles already deposit from 423 K in optB88-vdW (solid C), and only the favouring of that solid keeps this from counting. How much of it would form wasn't calculated. At 300 °C rev-vdW-DF2 favours solid C after Ir(C2H4)2Cp, by 0.98 eV an atom; and C after Al(CH3)2Cl, by 1.80 eV an atom. The model keeps such atoms on top, for another dose to remove, so a real film may be less pure, or that solid. The precursor's carbon has no sink in the model's main runs, so any that stays shuts the face, and limits the growth by assumption. A lack of deposition by the precursor alone, or a window's upper end, is therefore no sign that it's stable. In the other limit, if its carbon can also become graphite with no barrier, which may be too easy, the precursor alone first goes on depositing at 425 °C in rev-vdW-DF2. Only bare C atoms and chains become graphite, so any other fragments can jam the face, and delay that by over 100 K.", "rev-vdW-DF2": 398.0, "r²SCAN+rVV10": 423.0, "optB88-vdW": 573.0}, {"member": "Ir(CH2CHCH2)(CO)3", "note": "With shared crowding, 598 K. The cycles already deposit from 423 K in rev-vdW-DF2 (solid C) and 448 K in optB88-vdW (solid C), and only the favouring of that solid keeps this from counting. How much of it would form wasn't calculated. At 300 °C, in most or all of the last cycles, rev-vdW-DF2 favours solid C after Ir(CH2CHCH2)(CO)3, by 1.87 eV an atom; and C after Al(CH3)2Cl, by 1.55 eV an atom. The model keeps such atoms on top, for another dose to remove, so a real film may be less pure, or that solid. Any metal from the precursor by itself grows at this compound face's rates, though it would soon cover the face, so such growth may be false. At 375 to 400 °C in rev-vdW-DF2; 375 to 400 °C in r²SCAN+rVV10; 400 °C in RPBE the deposit rises in step with the precursor's dose, though the precursor alone deposits almost nothing. That run has only the shared steps, and may crowd the precursor's own O, N or Si differently, so either result may be false. The precursor's carbon has no sink in the model's main runs, so any that stays shuts the face, and limits the growth by assumption. A lack of deposition by the precursor alone, or a window's upper end, is therefore no sign that it's stable. In the other limit, if its carbon can also become graphite with no barrier, which may be too easy, the precursor alone first goes on depositing at 275 °C in rev-vdW-DF2. Only bare C atoms and chains become graphite, so any other fragments can jam the face, and delay that by over 100 K. Growth counts as self-limited at 650 °C in optB88-vdW; 625 to 650 °C in RPBE, though it's unlimited at a lower temperature. Only thresholds tell the two apart, so it may still rise in step with the dose.", "rev-vdW-DF2": 448.0, "r²SCAN+rVV10": 473.0, "optB88-vdW": 573.0, "RPBE": 523.0}, {"member": "Ir(CH2CHCH2)3", "note": "None up to 923 K in RPBE. With shared crowding, 573 K. The cycles already deposit from 423 K in optB88-vdW (solid C), and only the favouring of that solid keeps this from counting. How much of it would form wasn't calculated. At 275 °C rev-vdW-DF2 favours solid C after Ir(CH2CHCH2)3, by 1.42 eV an atom; and C after Al(CH3)2Cl, by 1.58 eV an atom. The model keeps such atoms on top, for another dose to remove, so a real film may be less pure, or that solid. The precursor's carbon has no sink in the model's main runs, so any that stays shuts the face, and limits the growth by assumption. A lack of deposition by the precursor alone, or a window's upper end, is therefore no sign that it's stable. In the other limit, if its carbon can also become graphite with no barrier, which may be too easy, the precursor alone first goes on depositing at 275 °C in rev-vdW-DF2. Only bare C atoms and chains become graphite, so any other fragments can jam the face, and delay that by over 100 K. No calculated solid limits how fast AlHCl2 can leave, so that volatility is assumed.", "rev-vdW-DF2": 423.0, "r²SCAN+rVV10": 448.0, "optB88-vdW": 498.0}, {"member": "Ir(EtCp)(cod)", "note": "None up to 923 K in rev-vdW-DF2, optB88-vdW and RPBE. The precursor's carbon has no sink in the model's main runs, so any that stays shuts the face, and limits the growth by assumption. A lack of deposition by the precursor alone, or a window's upper end, is therefore no sign that it's stable. In the other limit, if its carbon can also become graphite with no barrier, which may be too easy, the precursor alone first goes on depositing at 400 °C in rev-vdW-DF2. Only bare C atoms and chains become graphite, so any other fragments can jam the face, and delay that by over 100 K. Near or below the simulated amounts of AlCl*, DFT's layers rebuild the face or react, so their saturation is unsure, and a real face may go on reacting.", "r²SCAN+rVV10": 798.0}, {"member": "Ir(Me-amd)(CO)2", "note": "None up to 923 K in rev-vdW-DF2, r²SCAN+rVV10 and optB88-vdW. The cycles already deposit from 448 K in rev-vdW-DF2 (solid AlN), 473 K in r²SCAN+rVV10 (solid C), 473 K in optB88-vdW (solid AlN) and 673 K in RPBE (solid C), and only the favouring of that solid keeps this from counting. How much of it would form wasn't calculated. Any metal from the precursor by itself grows at this compound face's rates, though it would soon cover the face, so such growth may be false. As the precursor lands, a ligand already lets go of much of its hold on the metal, so its binding includes that, and its first barriers aren't those of the whole molecule. Whether a search finds such a form is partly chance, and can make similar precursors' binding differ by over 2 eV. The precursor's carbon has no sink in the model's main runs, so any that stays shuts the face, and limits the growth by assumption. A lack of deposition by the precursor alone, or a window's upper end, is therefore no sign that it's stable. In the other limit, if its carbon can also become graphite with no barrier, which may be too easy, the precursor alone first goes on depositing at 125 °C in rev-vdW-DF2. Only bare C atoms and chains become graphite, so any other fragments can jam the face, and delay that by over 100 K. At 125 °C in optB88-vdW the cycles don't settle, but swing, and their mean is given. Such swings need the model's uniform layer, and may not be real.", "RPBE": 823.0}, {"member": "Ir(acac)(CO)2", "note": "None up to 923 K in rev-vdW-DF2. With shared crowding, 498 K. The cycles already deposit from 523 K in optB88-vdW (solid Al2O3) and 498 K in RPBE (solid Al2O3), and only the favouring of that solid keeps this from counting. How much of it would form wasn't calculated. Any metal from the precursor by itself grows at this compound face's rates, though it would soon cover the face, so such growth may be false. The precursor's carbon has no sink in the model's main runs, so any that stays shuts the face, and limits the growth by assumption. A lack of deposition by the precursor alone, or a window's upper end, is therefore no sign that it's stable. In the other limit, if its carbon can also become graphite with no barrier, which may be too easy, the precursor alone still stops up to 650 °C in rev-vdW-DF2. Other residues, or fragments that don't reach bare C, can still shut the face, so that is no sign of stability either. No calculated solid limits how fast AlHCl2 can leave, so that volatility is assumed.", "r²SCAN+rVV10": 773.0, "optB88-vdW": 673.0, "RPBE": 573.0}, {"member": "Ir(acac)3", "note": "None up to 923 K in rev-vdW-DF2, optB88-vdW and RPBE. The precursor's carbon has no sink in the model's main runs, so any that stays shuts the face, and limits the growth by assumption. A lack of deposition by the precursor alone, or a window's upper end, is therefore no sign that it's stable. In the other limit, if its carbon can also become graphite with no barrier, which may be too easy, the precursor alone still stops up to 650 °C in rev-vdW-DF2. Other residues, or fragments that don't reach bare C, can still shut the face, so that is no sign of stability either. No calculated solid limits how fast AlHCl2 can leave, so that volatility is assumed. Near or below the simulated amounts of AlCl*, DFT's layers rebuild the face or react, so their saturation is unsure, and a real face may go on reacting.", "r²SCAN+rVV10": 823.0}, {"member": "IrCl(CO)3", "note": "With shared crowding, 623 K. The cycles already deposit from 373 K in rev-vdW-DF2 (solid Al2O3) and 398 K in r²SCAN+rVV10 (solid Al2O3), and only the favouring of that solid keeps this from counting. How much of it would form wasn't calculated. Any metal from the precursor by itself grows at this compound face's rates, though it would soon cover the face, so such growth may be false. The precursor's carbon has no sink in the model's main runs, so any that stays shuts the face, and limits the growth by assumption. A lack of deposition by the precursor alone, or a window's upper end, is therefore no sign that it's stable. In the other limit, if its carbon can also become graphite with no barrier, which may be too easy, the precursor alone first goes on depositing at 250 °C in rev-vdW-DF2. Only bare C atoms and chains become graphite, so any other fragments can jam the face, and delay that by over 100 K. IrCl3 (which is assumed to be as volatile as IrI3) leaves as fast as its vapour pressure in the model allows at 575 to 650 °C in r²SCAN+rVV10. That rate is an upper bound, and the pressure can be several powers of ten off, so any etching, onset or end of growth there is unsure. Such swings need the model's uniform layer, and may not be real. In rev-vdW-DF2 at 175 to 400 °C a dose converts or removes nearly all of the main solid in the one layer within reach, so with a deeper reach it might go on. Near or below the simulated amounts of Cl*, DFT's layers rebuild the face or react, so their saturation is unsure, and a real face may go on reacting.", "rev-vdW-DF2": 473.0, "r²SCAN+rVV10": 523.0, "optB88-vdW": 473.0, "RPBE": 598.0}, {"member": "IrCp(CO)2", "note": "With shared crowding, 898 K. The cycles already deposit from 398 K in rev-vdW-DF2 (solid Al2O3), 448 K in optB88-vdW (solid C) and 498 K in RPBE (solid C), and only the favouring of that solid keeps this from counting. How much of it would form wasn't calculated. At 350 °C rev-vdW-DF2 favours solid C after IrCp(CO)2, by 1.66 eV an atom; and C after Al(CH3)2Cl, by 1.89 eV an atom. The model keeps such atoms on top, for another dose to remove, so a real film may be less pure, or that solid. The precursor's carbon has no sink in the model's main runs, so any that stays shuts the face, and limits the growth by assumption. A lack of deposition by the precursor alone, or a window's upper end, is therefore no sign that it's stable. In the other limit, if its carbon can also become graphite with no barrier, which may be too easy, the precursor alone first goes on depositing at 475 °C in rev-vdW-DF2. Only bare C atoms and chains become graphite, so any other fragments can jam the face, and delay that by over 100 K. Near or below the simulated amounts of Ir(Cp)*, DFT's layers rebuild the face or react, so their saturation is unsure, and a real face may go on reacting.", "rev-vdW-DF2": 598.0, "r²SCAN+rVV10": 498.0, "optB88-vdW": 698.0, "RPBE": 523.0}, {"member": "IrF6", "note": "The cycles already deposit from 548 K in optB88-vdW (solid AlF3), and only the favouring of that solid keeps this from counting. How much of it would form wasn't calculated. At 400 °C rev-vdW-DF2 favours solid AlF3 after IrF6, by 1.64 eV an atom; and C after Al(CH3)2Cl, by 1.56 eV an atom. The model keeps such atoms on top, for another dose to remove, so a real film may be less pure, or that solid. No calculated solid limits how fast AlHCl2 can leave, so that volatility is assumed. That rate is an upper bound, and the pressure can be several powers of ten off, so any etching, onset or end of growth there is unsure. At 250 and 300 to 350 °C in rev-vdW-DF2; 325 to 400 and 450 °C in r²SCAN+rVV10; 250 to 400 °C in optB88-vdW the cycles don't settle, but swing, and their mean is given. Such swings need the model's uniform layer, and may not be real. In rev-vdW-DF2 at 250 and 300 to 350 °C a dose converts or removes nearly all of the main solid in the one layer within reach, so with a deeper reach it might go on. Near or below the simulated amounts of F*, DFT's layers rebuild the face or react, so their saturation is unsure, and a real face may go on reacting.", "rev-vdW-DF2": 648.0, "r²SCAN+rVV10": 723.0, "optB88-vdW": 698.0, "RPBE": 548.0}, {"member": "IrH(PF3)4", "note": "None up to 923 K in rev-vdW-DF2, r²SCAN+rVV10, optB88-vdW and RPBE. AlF or AlF3 leaves as fast as its vapour pressure in the model allows at 425 and 500 to 525 °C in r²SCAN+rVV10; 425 °C in optB88-vdW. That rate is an upper bound, and the pressure can be several powers of ten off, so any etching, onset or end of growth there is unsure."}], "agreement": {"all methods but RPBE": {"on_each_member's_sign": {"agree": 7, "disagree": 0}, "on_each_pair's_order": {"agree": 10, "disagree": 2, "too_close_to_tell": 9}}, "all methods": {"on_each_member's_sign": {"agree": 7, "disagree": 0}, "on_each_pair's_order": {"agree": 7, "disagree": 4, "too_close_to_tell": 10}}, "optB88-vdW against r²SCAN+rVV10": {"on_each_member's_sign": {"agree": 7, "disagree": 0}, "on_each_pair's_order": {"agree": 10, "disagree": 2, "too_close_to_tell": 9}, "mean_difference": 46.4, "mean_absolute_difference_as_percent_of_the_mean_size": 17.5, "mean_absolute_difference_in_changes_between_members_as_percent_of_their_mean_size": 86.4}, "rev-vdW-DF2 against r²SCAN+rVV10": {"on_each_member's_sign": {"agree": 6, "disagree": 0}, "on_each_pair's_order": {"agree": 10, "disagree": 0, "too_close_to_tell": 5}, "mean_difference": -16.7, "mean_absolute_difference_as_percent_of_the_mean_size": 9.7, "mean_absolute_difference_in_changes_between_members_as_percent_of_their_mean_size": 54.3}, "RPBE against r²SCAN+rVV10": {"on_each_member's_sign": {"agree": 5, "disagree": 0}, "on_each_pair's_order": {"agree": 3, "disagree": 1, "too_close_to_tell": 6}, "mean_difference": -45.0, "mean_absolute_difference_as_percent_of_the_mean_size": 17.6, "mean_absolute_difference_in_changes_between_members_as_percent_of_their_mean_size": 93.9}}}, {"quantity": "the lowest temperature at which the precursor by itself goes on depositing its metal, or a carbide, nitride, oxide or phosphide of it, in K", "methods_and_checks": ["Our own mean-field simulations of thermal ALD on one face of the film, every 25 °C from 50 to 650 °C, with rate constants from plane-wave DFT: rev-vdW-DF2's structures and vibrations, and each functional's single points. Doses are 10 Pa of the precursor for 2 s and 100 Pa of each co-reactant for 10 s. optB88-vdW is close kin to rev-vdW-DF2, and RPBE has no dispersion, which can give a molecule a false barrier to landing. The model has only the film's own surface and buries free carbon only where a quantity says so, so it can miss the decomposition that ends a real window. It assumes that by-products never return, so that an uphill cycle can run, that a dose of Si or B limits itself, and that just one layer of a compound film can react in a cycle, and mixes freely. It also assumes that H and a co-reactant's own species don't crowd the precursor's, though in DFT's layers they do. Many windows rest on that, so a note gives rev-vdW-DF2's value with shared crowding where it differs. Each cycle has its own list of steps, whose choice can change a carbon-bearing precursor's growth hundreds of times, and decide whether there is any. A full layer can jam, since a step's products need their whole size in it, which can give a false lack of growth. Growth counts as the film's where it's near its composition, the precursor doesn't go on depositing with its residues, and no one foreign solid stays favoured, with over one atom a nm² of its foreign elements on the face, through all the doses (in unlimited growth, the precursor's) of the last cycle, or of most of the last ones where they swing. One usually is after some dose, so a real film may be impure. Growth doesn't count as self-limited where a longer dose of the precursor, or of a co-reactant with Al or Zn, was found to raise the deposit steeply, to several layers. All four functionals put every checked deposition from a halide, a carbonyl or RuO4 too far uphill, by about half of its enthalpy's mean size, so a lack of growth, or etching, may be false even where they agree. This model missed our pass mark against published processes (70% of each outcome right, and temperatures within 50 K, better than guessing their median and 75% in order). So did an earlier version, whose cases guided its changes. It ran at its own doses, on flat faces, and is fitted to no case, but wasn't built blind to any. Growth counted, self-limited or not, at any temperature that the paper tried, unless one foreign solid stayed favoured. The figures are rev-vdW-DF2's. Its new cases are too few for a pass. Of 6 processes that grew the metal, it grew it in 3, but all of those are just old cases with one more dose. In 6 that grew an oxide or a nitride, it grew no metal, but nothing else either. For 7 precursors, its temperatures of decomposition were a mean 219 K from the published ones (42% of the absolute temperature; +162 K with its sign), or 120 K (23%; +40 K) if their carbon can become graphite, against 85 K for guessing their median. Many of the published ones are only upper bounds, and one is disputed. On the old cases, which are no test of the changes, it grew the metal in 19 of the 24 that did (RPBE in 4, and rev-vdW-DF2 in 2 if every adsorbate crowds every other), and wrongly in 3 of the 11 that didn't. It was off by 78 K (16%; +58 K) in 18 lowest reported temperatures of growth, against 47 K for guessing, and by 267 K (50%; +255 K) in 8 of decomposition, or 126 K (24%; +37 K) with graphite, against 86 K. Temperatures outside 50 to 650 °C count as those ends, and without graphite 9 of the 15 precursors didn't decompose below 650 °C. Most of the processes that grew the metal burn the ligands of Ru, Rh or Ir, and none confirms the model's growth from a chloride, or of a silicide or an aluminide. The model also missed our pass mark on published processes for Co, Cu, Ni, Pt, W and four nitrides, with no silicide or aluminide among them. They were listed beforehand, but the model was then changed after runs on closely related cycles, and a few weren't calculated. In rev-vdW-DF2 it grew the metal in 13 of 15 that did (7 if every adsorbate crowds every other, and 4 in RPBE), though two of those were only a Cu precursor's own decomposition. The count stayed at 13 until more of nitrogen's steps were added, which made it 14, but that came after these results had been seen, so the gain is no test. It grew the metal in just 2 of 12 more that had been set aside as poorer tests. It grew a conducting nitride in 2 of 10 that did, and only from 450 °C. Of 28 that gave an oxide, another nitride or nothing, it wrongly grew the conductor in 11 (4 with that crowding), and nothing in 14. With O₂ or O₃ as the only co-reactant, all 12 processes of Co, Cu, Ni and W really gave oxides, but it gave the metal in 7. It was off by a mean 122 K (23% of the absolute temperature; +89 K with its sign) in 11 lowest reported temperatures of growth, most of all on the nitrides, against 79 K for guessing their median. In 11 temperatures of decomposition, many only bounds and none on Cu or Ni, it was off by 264 K (51%; +264 K), or 135 K (26%; +84 K) with graphite, against 66 K. Those figures count as 650 °C the 2 that didn't grow below that, and the 7 that didn't decompose (1 with graphite)."], "members": [{"member": "Ir(C2H4)2Cp", "note": "No temperature can be given in rev-vdW-DF2, r²SCAN+rVV10, optB88-vdW and RPBE. The precursor's carbon has no sink in the model's main runs, so any that stays shuts the face, and limits the growth by assumption. A lack of deposition by the precursor alone, or a window's upper end, is therefore no sign that it's stable. In the other limit, if its carbon can also become graphite with no barrier, which may be too easy, the precursor alone first goes on depositing at 425 °C in rev-vdW-DF2. Only bare C atoms and chains become graphite, so any other fragments can jam the face, and delay that by over 100 K."}, {"member": "Ir(CH2CHCH2)(CO)3", "note": "No temperature can be given in rev-vdW-DF2. Any metal from the precursor by itself grows at this compound face's rates, though it would soon cover the face, so such growth may be false. At 375 to 400 °C in rev-vdW-DF2; 375 to 400 °C in r²SCAN+rVV10; 400 °C in RPBE the deposit rises in step with the precursor's dose, though the precursor alone deposits almost nothing. That run has only the shared steps, and may crowd the precursor's own O, N or Si differently, so either result may be false. The precursor's carbon has no sink in the model's main runs, so any that stays shuts the face, and limits the growth by assumption. A lack of deposition by the precursor alone, or a window's upper end, is therefore no sign that it's stable. In the other limit, if its carbon can also become graphite with no barrier, which may be too easy, the precursor alone first goes on depositing at 275 °C in rev-vdW-DF2. Only bare C atoms and chains become graphite, so any other fragments can jam the face, and delay that by over 100 K.", "r²SCAN+rVV10": 698.0, "optB88-vdW": 598.0, "RPBE": 598.0}, {"member": "Ir(CH2CHCH2)3", "note": "No temperature can be given in rev-vdW-DF2, r²SCAN+rVV10, optB88-vdW and RPBE. The precursor's carbon has no sink in the model's main runs, so any that stays shuts the face, and limits the growth by assumption. A lack of deposition by the precursor alone, or a window's upper end, is therefore no sign that it's stable. In the other limit, if its carbon can also become graphite with no barrier, which may be too easy, the precursor alone first goes on depositing at 275 °C in rev-vdW-DF2. Only bare C atoms and chains become graphite, so any other fragments can jam the face, and delay that by over 100 K."}, {"member": "Ir(EtCp)(cod)", "note": "No temperature can be given in rev-vdW-DF2, r²SCAN+rVV10, optB88-vdW and RPBE. The precursor's carbon has no sink in the model's main runs, so any that stays shuts the face, and limits the growth by assumption. A lack of deposition by the precursor alone, or a window's upper end, is therefore no sign that it's stable. In the other limit, if its carbon can also become graphite with no barrier, which may be too easy, the precursor alone first goes on depositing at 400 °C in rev-vdW-DF2. Only bare C atoms and chains become graphite, so any other fragments can jam the face, and delay that by over 100 K."}, {"member": "Ir(Me-amd)(CO)2", "note": "Any metal from the precursor by itself grows at this compound face's rates, though it would soon cover the face, so such growth may be false. As the precursor lands, a ligand already lets go of much of its hold on the metal, so its binding includes that, and its first barriers aren't those of the whole molecule. Whether a search finds such a form is partly chance, and can make similar precursors' binding differ by over 2 eV. The precursor's carbon has no sink in the model's main runs, so any that stays shuts the face, and limits the growth by assumption. A lack of deposition by the precursor alone, or a window's upper end, is therefore no sign that it's stable. In the other limit, if its carbon can also become graphite with no barrier, which may be too easy, the precursor alone first goes on depositing at 125 °C in rev-vdW-DF2. Only bare C atoms and chains become graphite, so any other fragments can jam the face, and delay that by over 100 K.", "rev-vdW-DF2": 398.0, "r²SCAN+rVV10": 423.0, "optB88-vdW": 398.0, "RPBE": 423.0}, {"member": "Ir(acac)(CO)2", "note": "No temperature can be given in rev-vdW-DF2, r²SCAN+rVV10 and optB88-vdW. Any metal from the precursor by itself grows at this compound face's rates, though it would soon cover the face, so such growth may be false. The precursor's carbon has no sink in the model's main runs, so any that stays shuts the face, and limits the growth by assumption. A lack of deposition by the precursor alone, or a window's upper end, is therefore no sign that it's stable. In the other limit, if its carbon can also become graphite with no barrier, which may be too easy, the precursor alone still stops up to 650 °C in rev-vdW-DF2. Other residues, or fragments that don't reach bare C, can still shut the face, so that is no sign of stability either.", "RPBE": 898.0}, {"member": "Ir(acac)3", "note": "No temperature can be given in rev-vdW-DF2, r²SCAN+rVV10, optB88-vdW and RPBE. The precursor's carbon has no sink in the model's main runs, so any that stays shuts the face, and limits the growth by assumption. A lack of deposition by the precursor alone, or a window's upper end, is therefore no sign that it's stable. In the other limit, if its carbon can also become graphite with no barrier, which may be too easy, the precursor alone still stops up to 650 °C in rev-vdW-DF2. Other residues, or fragments that don't reach bare C, can still shut the face, so that is no sign of stability either."}, {"member": "IrCl(CO)3", "note": "Any metal from the precursor by itself grows at this compound face's rates, though it would soon cover the face, so such growth may be false. The precursor's carbon has no sink in the model's main runs, so any that stays shuts the face, and limits the growth by assumption. A lack of deposition by the precursor alone, or a window's upper end, is therefore no sign that it's stable. In the other limit, if its carbon can also become graphite with no barrier, which may be too easy, the precursor alone first goes on depositing at 250 °C in rev-vdW-DF2. Only bare C atoms and chains become graphite, so any other fragments can jam the face, and delay that by over 100 K. IrCl3 (which is assumed to be as volatile as IrI3) leaves as fast as its vapour pressure in the model allows at 575 to 650 °C in r²SCAN+rVV10. That rate is an upper bound, and the pressure can be several powers of ten off, so any etching, onset or end of growth there is unsure. Near or below the simulated amounts of Cl*, DFT's layers rebuild the face or react, so their saturation is unsure, and a real face may go on reacting.", "rev-vdW-DF2": 523.0, "r²SCAN+rVV10": 523.0, "optB88-vdW": 548.0, "RPBE": 473.0}, {"member": "IrCp(CO)2", "note": "No temperature can be given in rev-vdW-DF2, r²SCAN+rVV10, optB88-vdW and RPBE. The precursor's carbon has no sink in the model's main runs, so any that stays shuts the face, and limits the growth by assumption. A lack of deposition by the precursor alone, or a window's upper end, is therefore no sign that it's stable. In the other limit, if its carbon can also become graphite with no barrier, which may be too easy, the precursor alone first goes on depositing at 475 °C in rev-vdW-DF2. Only bare C atoms and chains become graphite, so any other fragments can jam the face, and delay that by over 100 K. Near or below the simulated amounts of Ir(Cp)*, DFT's layers rebuild the face or react, so their saturation is unsure, and a real face may go on reacting."}, {"member": "IrF6", "note": "None up to 923 K in rev-vdW-DF2, r²SCAN+rVV10, optB88-vdW and RPBE. That rate is an upper bound, and the pressure can be several powers of ten off, so any etching, onset or end of growth there is unsure. Near or below the simulated amounts of F*, DFT's layers rebuild the face or react, so their saturation is unsure, and a real face may go on reacting."}, {"member": "IrH(PF3)4", "note": "None up to 923 K in rev-vdW-DF2, r²SCAN+rVV10, optB88-vdW and RPBE. AlF3 leaves as fast as its vapour pressure in the model allows at 500 to 525 °C in r²SCAN+rVV10; 425 °C in optB88-vdW. That rate is an upper bound, and the pressure can be several powers of ten off, so any etching, onset or end of growth there is unsure."}], "agreement": {"all methods but RPBE": {"on_each_member's_sign": {"agree": 3, "disagree": 0}, "on_each_pair's_order": {"agree": 3, "disagree": 0}}, "all methods": {"on_each_member's_sign": {"agree": 3, "disagree": 0}, "on_each_pair's_order": {"agree": 3, "disagree": 0}}, "optB88-vdW against r²SCAN+rVV10": {"on_each_member's_sign": {"agree": 3, "disagree": 0}, "on_each_pair's_order": {"agree": 3, "disagree": 0}, "mean_difference": -33.3, "mean_absolute_difference_as_percent_of_the_mean_size": 9.1, "mean_absolute_difference_in_changes_between_members_as_percent_of_their_mean_size": 45.5}, "rev-vdW-DF2 against r²SCAN+rVV10": {"on_each_member's_sign": {"agree": 2, "disagree": 0}, "on_each_pair's_order": {"agree": 1, "disagree": 0}, "mean_difference": -12.5, "mean_absolute_difference_as_percent_of_the_mean_size": 2.6}, "RPBE against r²SCAN+rVV10": {"on_each_member's_sign": {"agree": 3, "disagree": 0}, "on_each_pair's_order": {"agree": 3, "disagree": 0}, "mean_difference": -50.0, "mean_absolute_difference_as_percent_of_the_mean_size": 9.1, "mean_absolute_difference_in_changes_between_members_as_percent_of_their_mean_size": 36.4}}}, {"quantity": "the lowest temperature at which one dose of the precursor by itself leaves a C atom a nm² in broken ligands, in K", "methods_and_checks": ["Our own mean-field simulations of thermal ALD on one face of the film, every 25 °C from 50 to 650 °C, with rate constants from plane-wave DFT: rev-vdW-DF2's structures and vibrations, and each functional's single points. Doses are 10 Pa of the precursor for 2 s and 100 Pa of each co-reactant for 10 s. optB88-vdW is close kin to rev-vdW-DF2, and RPBE has no dispersion, which can give a molecule a false barrier to landing. The model has only the film's own surface and buries free carbon only where a quantity says so, so it can miss the decomposition that ends a real window. It assumes that by-products never return, so that an uphill cycle can run, that a dose of Si or B limits itself, and that just one layer of a compound film can react in a cycle, and mixes freely. It also assumes that H and a co-reactant's own species don't crowd the precursor's, though in DFT's layers they do. Many windows rest on that, so a note gives rev-vdW-DF2's value with shared crowding where it differs. Each cycle has its own list of steps, whose choice can change a carbon-bearing precursor's growth hundreds of times, and decide whether there is any. A full layer can jam, since a step's products need their whole size in it, which can give a false lack of growth. Growth counts as the film's where it's near its composition, the precursor doesn't go on depositing with its residues, and no one foreign solid stays favoured, with over one atom a nm² of its foreign elements on the face, through all the doses (in unlimited growth, the precursor's) of the last cycle, or of most of the last ones where they swing. One usually is after some dose, so a real film may be impure. Growth doesn't count as self-limited where a longer dose of the precursor, or of a co-reactant with Al or Zn, was found to raise the deposit steeply, to several layers. All four functionals put every checked deposition from a halide, a carbonyl or RuO4 too far uphill, by about half of its enthalpy's mean size, so a lack of growth, or etching, may be false even where they agree. This model missed our pass mark against published processes (70% of each outcome right, and temperatures within 50 K, better than guessing their median and 75% in order). So did an earlier version, whose cases guided its changes. It ran at its own doses, on flat faces, and is fitted to no case, but wasn't built blind to any. Growth counted, self-limited or not, at any temperature that the paper tried, unless one foreign solid stayed favoured. The figures are rev-vdW-DF2's. Its new cases are too few for a pass. Of 6 processes that grew the metal, it grew it in 3, but all of those are just old cases with one more dose. In 6 that grew an oxide or a nitride, it grew no metal, but nothing else either. For 7 precursors, its temperatures of decomposition were a mean 219 K from the published ones (42% of the absolute temperature; +162 K with its sign), or 120 K (23%; +40 K) if their carbon can become graphite, against 85 K for guessing their median. Many of the published ones are only upper bounds, and one is disputed. On the old cases, which are no test of the changes, it grew the metal in 19 of the 24 that did (RPBE in 4, and rev-vdW-DF2 in 2 if every adsorbate crowds every other), and wrongly in 3 of the 11 that didn't. It was off by 78 K (16%; +58 K) in 18 lowest reported temperatures of growth, against 47 K for guessing, and by 267 K (50%; +255 K) in 8 of decomposition, or 126 K (24%; +37 K) with graphite, against 86 K. Temperatures outside 50 to 650 °C count as those ends, and without graphite 9 of the 15 precursors didn't decompose below 650 °C. Most of the processes that grew the metal burn the ligands of Ru, Rh or Ir, and none confirms the model's growth from a chloride, or of a silicide or an aluminide. The model also missed our pass mark on published processes for Co, Cu, Ni, Pt, W and four nitrides, with no silicide or aluminide among them. They were listed beforehand, but the model was then changed after runs on closely related cycles, and a few weren't calculated. In rev-vdW-DF2 it grew the metal in 13 of 15 that did (7 if every adsorbate crowds every other, and 4 in RPBE), though two of those were only a Cu precursor's own decomposition. The count stayed at 13 until more of nitrogen's steps were added, which made it 14, but that came after these results had been seen, so the gain is no test. It grew the metal in just 2 of 12 more that had been set aside as poorer tests. It grew a conducting nitride in 2 of 10 that did, and only from 450 °C. Of 28 that gave an oxide, another nitride or nothing, it wrongly grew the conductor in 11 (4 with that crowding), and nothing in 14. With O₂ or O₃ as the only co-reactant, all 12 processes of Co, Cu, Ni and W really gave oxides, but it gave the metal in 7. It was off by a mean 122 K (23% of the absolute temperature; +89 K with its sign) in 11 lowest reported temperatures of growth, most of all on the nitrides, against 79 K for guessing their median. In 11 temperatures of decomposition, many only bounds and none on Cu or Ni, it was off by 264 K (51%; +264 K), or 135 K (26%; +84 K) with graphite, against 66 K. Those figures count as 650 °C the 2 that didn't grow below that, and the 7 that didn't decompose (1 with graphite)."], "members": [{"member": "Ir(C2H4)2Cp", "note": "None up to 923 K in RPBE. Perhaps lower in rev-vdW-DF2, r²SCAN+rVV10 and optB88-vdW. The precursor's carbon has no sink in the model's main runs, so any that stays shuts the face, and limits the growth by assumption. A lack of deposition by the precursor alone, or a window's upper end, is therefore no sign that it's stable. In the other limit, if its carbon can also become graphite with no barrier, which may be too easy, the precursor alone first goes on depositing at 425 °C in rev-vdW-DF2. Only bare C atoms and chains become graphite, so any other fragments can jam the face, and delay that by over 100 K."}, {"member": "Ir(CH2CHCH2)(CO)3", "note": "Perhaps lower in rev-vdW-DF2, r²SCAN+rVV10 and RPBE. With shared crowding, 398 K. Any metal from the precursor by itself grows at this compound face's rates, though it would soon cover the face, so such growth may be false. At 375 to 400 °C in rev-vdW-DF2; 375 to 400 °C in r²SCAN+rVV10; 400 °C in RPBE the deposit rises in step with the precursor's dose, though the precursor alone deposits almost nothing. That run has only the shared steps, and may crowd the precursor's own O, N or Si differently, so either result may be false. The precursor's carbon has no sink in the model's main runs, so any that stays shuts the face, and limits the growth by assumption. A lack of deposition by the precursor alone, or a window's upper end, is therefore no sign that it's stable. In the other limit, if its carbon can also become graphite with no barrier, which may be too easy, the precursor alone first goes on depositing at 275 °C in rev-vdW-DF2. Only bare C atoms and chains become graphite, so any other fragments can jam the face, and delay that by over 100 K.", "optB88-vdW": 398.0}, {"member": "Ir(CH2CHCH2)3", "note": "None up to 923 K in RPBE. Perhaps lower in rev-vdW-DF2, r²SCAN+rVV10 and optB88-vdW. The precursor's carbon has no sink in the model's main runs, so any that stays shuts the face, and limits the growth by assumption. A lack of deposition by the precursor alone, or a window's upper end, is therefore no sign that it's stable. In the other limit, if its carbon can also become graphite with no barrier, which may be too easy, the precursor alone first goes on depositing at 275 °C in rev-vdW-DF2. Only bare C atoms and chains become graphite, so any other fragments can jam the face, and delay that by over 100 K."}, {"member": "Ir(EtCp)(cod)", "note": "None up to 923 K in RPBE. Perhaps lower in rev-vdW-DF2, r²SCAN+rVV10 and optB88-vdW. The precursor's carbon has no sink in the model's main runs, so any that stays shuts the face, and limits the growth by assumption. A lack of deposition by the precursor alone, or a window's upper end, is therefore no sign that it's stable. In the other limit, if its carbon can also become graphite with no barrier, which may be too easy, the precursor alone first goes on depositing at 400 °C in rev-vdW-DF2. Only bare C atoms and chains become graphite, so any other fragments can jam the face, and delay that by over 100 K."}, {"member": "Ir(Me-amd)(CO)2", "note": "None up to 923 K in RPBE. Perhaps lower in rev-vdW-DF2, r²SCAN+rVV10 and optB88-vdW. Any metal from the precursor by itself grows at this compound face's rates, though it would soon cover the face, so such growth may be false. As the precursor lands, a ligand already lets go of much of its hold on the metal, so its binding includes that, and its first barriers aren't those of the whole molecule. Whether a search finds such a form is partly chance, and can make similar precursors' binding differ by over 2 eV. The precursor's carbon has no sink in the model's main runs, so any that stays shuts the face, and limits the growth by assumption. A lack of deposition by the precursor alone, or a window's upper end, is therefore no sign that it's stable. In the other limit, if its carbon can also become graphite with no barrier, which may be too easy, the precursor alone first goes on depositing at 125 °C in rev-vdW-DF2. Only bare C atoms and chains become graphite, so any other fragments can jam the face, and delay that by over 100 K."}, {"member": "Ir(acac)(CO)2", "note": "Perhaps lower in rev-vdW-DF2, r²SCAN+rVV10, optB88-vdW and RPBE. Any metal from the precursor by itself grows at this compound face's rates, though it would soon cover the face, so such growth may be false. The precursor's carbon has no sink in the model's main runs, so any that stays shuts the face, and limits the growth by assumption. A lack of deposition by the precursor alone, or a window's upper end, is therefore no sign that it's stable. In the other limit, if its carbon can also become graphite with no barrier, which may be too easy, the precursor alone still stops up to 650 °C in rev-vdW-DF2. Other residues, or fragments that don't reach bare C, can still shut the face, so that is no sign of stability either."}, {"member": "Ir(acac)3", "note": "None up to 923 K in RPBE. Perhaps lower in rev-vdW-DF2, r²SCAN+rVV10 and optB88-vdW. The precursor's carbon has no sink in the model's main runs, so any that stays shuts the face, and limits the growth by assumption. A lack of deposition by the precursor alone, or a window's upper end, is therefore no sign that it's stable. In the other limit, if its carbon can also become graphite with no barrier, which may be too easy, the precursor alone still stops up to 650 °C in rev-vdW-DF2. Other residues, or fragments that don't reach bare C, can still shut the face, so that is no sign of stability either."}, {"member": "IrCl(CO)3", "note": "None up to 923 K in rev-vdW-DF2, r²SCAN+rVV10, optB88-vdW and RPBE. Any metal from the precursor by itself grows at this compound face's rates, though it would soon cover the face, so such growth may be false. The precursor's carbon has no sink in the model's main runs, so any that stays shuts the face, and limits the growth by assumption. A lack of deposition by the precursor alone, or a window's upper end, is therefore no sign that it's stable. In the other limit, if its carbon can also become graphite with no barrier, which may be too easy, the precursor alone first goes on depositing at 250 °C in rev-vdW-DF2. Only bare C atoms and chains become graphite, so any other fragments can jam the face, and delay that by over 100 K. IrCl3 (which is assumed to be as volatile as IrI3) leaves as fast as its vapour pressure in the model allows at 575 to 650 °C in r²SCAN+rVV10. That rate is an upper bound, and the pressure can be several powers of ten off, so any etching, onset or end of growth there is unsure. Near or below the simulated amounts of Cl*, DFT's layers rebuild the face or react, so their saturation is unsure, and a real face may go on reacting."}, {"member": "IrCp(CO)2", "note": "Perhaps lower in rev-vdW-DF2, r²SCAN+rVV10 and optB88-vdW. The precursor's carbon has no sink in the model's main runs, so any that stays shuts the face, and limits the growth by assumption. A lack of deposition by the precursor alone, or a window's upper end, is therefore no sign that it's stable. In the other limit, if its carbon can also become graphite with no barrier, which may be too easy, the precursor alone first goes on depositing at 475 °C in rev-vdW-DF2. Only bare C atoms and chains become graphite, so any other fragments can jam the face, and delay that by over 100 K. Near or below the simulated amounts of Ir(Cp)*, DFT's layers rebuild the face or react, so their saturation is unsure, and a real face may go on reacting.", "RPBE": 473.0}]}, {"quantity": "the lowest temperature at which the precursor by itself goes on depositing if its carbon can also become graphite with no barrier, in K", "methods_and_checks": ["Our own mean-field simulations of thermal ALD on one face of the film, every 25 °C from 50 to 650 °C, with rate constants from plane-wave DFT: rev-vdW-DF2's structures and vibrations, and each functional's single points. Doses are 10 Pa of the precursor for 2 s and 100 Pa of each co-reactant for 10 s. optB88-vdW is close kin to rev-vdW-DF2, and RPBE has no dispersion, which can give a molecule a false barrier to landing. The model has only the film's own surface and buries free carbon only where a quantity says so, so it can miss the decomposition that ends a real window. It assumes that by-products never return, so that an uphill cycle can run, that a dose of Si or B limits itself, and that just one layer of a compound film can react in a cycle, and mixes freely. It also assumes that H and a co-reactant's own species don't crowd the precursor's, though in DFT's layers they do. Many windows rest on that, so a note gives rev-vdW-DF2's value with shared crowding where it differs. Each cycle has its own list of steps, whose choice can change a carbon-bearing precursor's growth hundreds of times, and decide whether there is any. A full layer can jam, since a step's products need their whole size in it, which can give a false lack of growth. Growth counts as the film's where it's near its composition, the precursor doesn't go on depositing with its residues, and no one foreign solid stays favoured, with over one atom a nm² of its foreign elements on the face, through all the doses (in unlimited growth, the precursor's) of the last cycle, or of most of the last ones where they swing. One usually is after some dose, so a real film may be impure. Growth doesn't count as self-limited where a longer dose of the precursor, or of a co-reactant with Al or Zn, was found to raise the deposit steeply, to several layers. All four functionals put every checked deposition from a halide, a carbonyl or RuO4 too far uphill, by about half of its enthalpy's mean size, so a lack of growth, or etching, may be false even where they agree. This model missed our pass mark against published processes (70% of each outcome right, and temperatures within 50 K, better than guessing their median and 75% in order). So did an earlier version, whose cases guided its changes. It ran at its own doses, on flat faces, and is fitted to no case, but wasn't built blind to any. Growth counted, self-limited or not, at any temperature that the paper tried, unless one foreign solid stayed favoured. The figures are rev-vdW-DF2's. Its new cases are too few for a pass. Of 6 processes that grew the metal, it grew it in 3, but all of those are just old cases with one more dose. In 6 that grew an oxide or a nitride, it grew no metal, but nothing else either. For 7 precursors, its temperatures of decomposition were a mean 219 K from the published ones (42% of the absolute temperature; +162 K with its sign), or 120 K (23%; +40 K) if their carbon can become graphite, against 85 K for guessing their median. Many of the published ones are only upper bounds, and one is disputed. On the old cases, which are no test of the changes, it grew the metal in 19 of the 24 that did (RPBE in 4, and rev-vdW-DF2 in 2 if every adsorbate crowds every other), and wrongly in 3 of the 11 that didn't. It was off by 78 K (16%; +58 K) in 18 lowest reported temperatures of growth, against 47 K for guessing, and by 267 K (50%; +255 K) in 8 of decomposition, or 126 K (24%; +37 K) with graphite, against 86 K. Temperatures outside 50 to 650 °C count as those ends, and without graphite 9 of the 15 precursors didn't decompose below 650 °C. Most of the processes that grew the metal burn the ligands of Ru, Rh or Ir, and none confirms the model's growth from a chloride, or of a silicide or an aluminide. The model also missed our pass mark on published processes for Co, Cu, Ni, Pt, W and four nitrides, with no silicide or aluminide among them. They were listed beforehand, but the model was then changed after runs on closely related cycles, and a few weren't calculated. In rev-vdW-DF2 it grew the metal in 13 of 15 that did (7 if every adsorbate crowds every other, and 4 in RPBE), though two of those were only a Cu precursor's own decomposition. The count stayed at 13 until more of nitrogen's steps were added, which made it 14, but that came after these results had been seen, so the gain is no test. It grew the metal in just 2 of 12 more that had been set aside as poorer tests. It grew a conducting nitride in 2 of 10 that did, and only from 450 °C. Of 28 that gave an oxide, another nitride or nothing, it wrongly grew the conductor in 11 (4 with that crowding), and nothing in 14. With O₂ or O₃ as the only co-reactant, all 12 processes of Co, Cu, Ni and W really gave oxides, but it gave the metal in 7. It was off by a mean 122 K (23% of the absolute temperature; +89 K with its sign) in 11 lowest reported temperatures of growth, most of all on the nitrides, against 79 K for guessing their median. In 11 temperatures of decomposition, many only bounds and none on Cu or Ni, it was off by 264 K (51%; +264 K), or 135 K (26%; +84 K) with graphite, against 66 K. Those figures count as 650 °C the 2 that didn't grow below that, and the 7 that didn't decompose (1 with graphite)."], "members": [{"member": "Ir(C2H4)2Cp", "note": "No temperature can be given in RPBE. The precursor's carbon has no sink in the model's main runs, so any that stays shuts the face, and limits the growth by assumption. A lack of deposition by the precursor alone, or a window's upper end, is therefore no sign that it's stable. In the other limit, if its carbon can also become graphite with no barrier, which may be too easy, the precursor alone first goes on depositing at 425 °C in rev-vdW-DF2. Only bare C atoms and chains become graphite, so any other fragments can jam the face, and delay that by over 100 K.", "rev-vdW-DF2": 698.0, "r²SCAN+rVV10": 723.0, "optB88-vdW": 698.0}, {"member": "Ir(CH2CHCH2)(CO)3", "note": "With shared crowding, 573 K. Any metal from the precursor by itself grows at this compound face's rates, though it would soon cover the face, so such growth may be false. At 375 to 400 °C in rev-vdW-DF2; 375 to 400 °C in r²SCAN+rVV10; 400 °C in RPBE the deposit rises in step with the precursor's dose, though the precursor alone deposits almost nothing. That run has only the shared steps, and may crowd the precursor's own O, N or Si differently, so either result may be false. The precursor's carbon has no sink in the model's main runs, so any that stays shuts the face, and limits the growth by assumption. A lack of deposition by the precursor alone, or a window's upper end, is therefore no sign that it's stable. In the other limit, if its carbon can also become graphite with no barrier, which may be too easy, the precursor alone first goes on depositing at 275 °C in rev-vdW-DF2. Only bare C atoms and chains become graphite, so any other fragments can jam the face, and delay that by over 100 K.", "rev-vdW-DF2": 548.0, "r²SCAN+rVV10": 573.0, "optB88-vdW": 598.0, "RPBE": 598.0}, {"member": "Ir(CH2CHCH2)3", "note": "No temperature can be given in RPBE. With shared crowding, 573 K. The precursor's carbon has no sink in the model's main runs, so any that stays shuts the face, and limits the growth by assumption. A lack of deposition by the precursor alone, or a window's upper end, is therefore no sign that it's stable. In the other limit, if its carbon can also become graphite with no barrier, which may be too easy, the precursor alone first goes on depositing at 275 °C in rev-vdW-DF2. Only bare C atoms and chains become graphite, so any other fragments can jam the face, and delay that by over 100 K.", "rev-vdW-DF2": 548.0, "r²SCAN+rVV10": 548.0, "optB88-vdW": 573.0}, {"member": "Ir(EtCp)(cod)", "note": "No temperature can be given in RPBE. The precursor's carbon has no sink in the model's main runs, so any that stays shuts the face, and limits the growth by assumption. A lack of deposition by the precursor alone, or a window's upper end, is therefore no sign that it's stable. In the other limit, if its carbon can also become graphite with no barrier, which may be too easy, the precursor alone first goes on depositing at 400 °C in rev-vdW-DF2. Only bare C atoms and chains become graphite, so any other fragments can jam the face, and delay that by over 100 K.", "rev-vdW-DF2": 673.0, "r²SCAN+rVV10": 723.0, "optB88-vdW": 673.0}, {"member": "Ir(Me-amd)(CO)2", "note": "Any metal from the precursor by itself grows at this compound face's rates, though it would soon cover the face, so such growth may be false. As the precursor lands, a ligand already lets go of much of its hold on the metal, so its binding includes that, and its first barriers aren't those of the whole molecule. Whether a search finds such a form is partly chance, and can make similar precursors' binding differ by over 2 eV. The precursor's carbon has no sink in the model's main runs, so any that stays shuts the face, and limits the growth by assumption. A lack of deposition by the precursor alone, or a window's upper end, is therefore no sign that it's stable. In the other limit, if its carbon can also become graphite with no barrier, which may be too easy, the precursor alone first goes on depositing at 125 °C in rev-vdW-DF2. Only bare C atoms and chains become graphite, so any other fragments can jam the face, and delay that by over 100 K.", "rev-vdW-DF2": 398.0, "r²SCAN+rVV10": 423.0, "optB88-vdW": 398.0, "RPBE": 423.0}, {"member": "Ir(acac)(CO)2", "note": "No temperature can be given in rev-vdW-DF2, r²SCAN+rVV10, optB88-vdW and RPBE. Any metal from the precursor by itself grows at this compound face's rates, though it would soon cover the face, so such growth may be false. The precursor's carbon has no sink in the model's main runs, so any that stays shuts the face, and limits the growth by assumption. A lack of deposition by the precursor alone, or a window's upper end, is therefore no sign that it's stable. In the other limit, if its carbon can also become graphite with no barrier, which may be too easy, the precursor alone still stops up to 650 °C in rev-vdW-DF2. Other residues, or fragments that don't reach bare C, can still shut the face, so that is no sign of stability either."}, {"member": "Ir(acac)3", "note": "No temperature can be given in rev-vdW-DF2, r²SCAN+rVV10, optB88-vdW and RPBE. The precursor's carbon has no sink in the model's main runs, so any that stays shuts the face, and limits the growth by assumption. A lack of deposition by the precursor alone, or a window's upper end, is therefore no sign that it's stable. In the other limit, if its carbon can also become graphite with no barrier, which may be too easy, the precursor alone still stops up to 650 °C in rev-vdW-DF2. Other residues, or fragments that don't reach bare C, can still shut the face, so that is no sign of stability either."}, {"member": "IrCl(CO)3", "note": "Any metal from the precursor by itself grows at this compound face's rates, though it would soon cover the face, so such growth may be false. The precursor's carbon has no sink in the model's main runs, so any that stays shuts the face, and limits the growth by assumption. A lack of deposition by the precursor alone, or a window's upper end, is therefore no sign that it's stable. In the other limit, if its carbon can also become graphite with no barrier, which may be too easy, the precursor alone first goes on depositing at 250 °C in rev-vdW-DF2. Only bare C atoms and chains become graphite, so any other fragments can jam the face, and delay that by over 100 K. IrCl3 (which is assumed to be as volatile as IrI3) leaves as fast as its vapour pressure in the model allows at 575 to 650 °C in r²SCAN+rVV10. That rate is an upper bound, and the pressure can be several powers of ten off, so any etching, onset or end of growth there is unsure. Near or below the simulated amounts of Cl*, DFT's layers rebuild the face or react, so their saturation is unsure, and a real face may go on reacting.", "rev-vdW-DF2": 523.0, "r²SCAN+rVV10": 523.0, "optB88-vdW": 548.0, "RPBE": 473.0}, {"member": "IrCp(CO)2", "note": "With shared crowding, 723 K. The precursor's carbon has no sink in the model's main runs, so any that stays shuts the face, and limits the growth by assumption. A lack of deposition by the precursor alone, or a window's upper end, is therefore no sign that it's stable. In the other limit, if its carbon can also become graphite with no barrier, which may be too easy, the precursor alone first goes on depositing at 475 °C in rev-vdW-DF2. Only bare C atoms and chains become graphite, so any other fragments can jam the face, and delay that by over 100 K. Near or below the simulated amounts of Ir(Cp)*, DFT's layers rebuild the face or react, so their saturation is unsure, and a real face may go on reacting.", "rev-vdW-DF2": 748.0, "r²SCAN+rVV10": 773.0, "optB88-vdW": 723.0, "RPBE": 698.0}], "agreement": {"all methods but RPBE": {"on_each_member's_sign": {"agree": 7, "disagree": 0}, "on_each_pair's_order": {"agree": 16, "disagree": 0, "too_close_to_tell": 5}}, "all methods": {"on_each_member's_sign": {"agree": 7, "disagree": 0}, "on_each_pair's_order": {"agree": 16, "disagree": 0, "too_close_to_tell": 5}}, "r²SCAN+rVV10 against rev-vdW-DF2": {"on_each_member's_sign": {"agree": 7, "disagree": 0}, "on_each_pair's_order": {"agree": 17, "disagree": 0, "too_close_to_tell": 4}, "mean_difference": 21.4, "mean_absolute_difference_as_percent_of_the_mean_size": 3.6, "mean_absolute_difference_in_changes_between_members_as_percent_of_their_mean_size": 13.1}, "optB88-vdW against rev-vdW-DF2": {"on_each_member's_sign": {"agree": 7, "disagree": 0}, "on_each_pair's_order": {"agree": 16, "disagree": 0, "too_close_to_tell": 5}, "mean_difference": 10.7, "mean_absolute_difference_as_percent_of_the_mean_size": 3.0, "mean_absolute_difference_in_changes_between_members_as_percent_of_their_mean_size": 19.7}, "RPBE against rev-vdW-DF2": {"on_each_member's_sign": {"agree": 4, "disagree": 0}, "on_each_pair's_order": {"agree": 5, "disagree": 0, "too_close_to_tell": 1}, "mean_difference": -6.25, "mean_absolute_difference_as_percent_of_the_mean_size": 7.9, "mean_absolute_difference_in_changes_between_members_as_percent_of_their_mean_size": 34.9}}}, {"quantity": "the width of the film's window of self-limited growth up to 400 °C, in K (25 for each temperature in it)", "methods_and_checks": ["Our own mean-field simulations of thermal ALD on one face of the film, every 25 °C from 50 to 650 °C, with rate constants from plane-wave DFT: rev-vdW-DF2's structures and vibrations, and each functional's single points. Doses are 10 Pa of the precursor for 2 s and 100 Pa of each co-reactant for 10 s. optB88-vdW is close kin to rev-vdW-DF2, and RPBE has no dispersion, which can give a molecule a false barrier to landing. The model has only the film's own surface and buries free carbon only where a quantity says so, so it can miss the decomposition that ends a real window. It assumes that by-products never return, so that an uphill cycle can run, that a dose of Si or B limits itself, and that just one layer of a compound film can react in a cycle, and mixes freely. It also assumes that H and a co-reactant's own species don't crowd the precursor's, though in DFT's layers they do. Many windows rest on that, so a note gives rev-vdW-DF2's value with shared crowding where it differs. Each cycle has its own list of steps, whose choice can change a carbon-bearing precursor's growth hundreds of times, and decide whether there is any. A full layer can jam, since a step's products need their whole size in it, which can give a false lack of growth. Growth counts as the film's where it's near its composition, the precursor doesn't go on depositing with its residues, and no one foreign solid stays favoured, with over one atom a nm² of its foreign elements on the face, through all the doses (in unlimited growth, the precursor's) of the last cycle, or of most of the last ones where they swing. One usually is after some dose, so a real film may be impure. Growth doesn't count as self-limited where a longer dose of the precursor, or of a co-reactant with Al or Zn, was found to raise the deposit steeply, to several layers. All four functionals put every checked deposition from a halide, a carbonyl or RuO4 too far uphill, by about half of its enthalpy's mean size, so a lack of growth, or etching, may be false even where they agree. This model missed our pass mark against published processes (70% of each outcome right, and temperatures within 50 K, better than guessing their median and 75% in order). So did an earlier version, whose cases guided its changes. It ran at its own doses, on flat faces, and is fitted to no case, but wasn't built blind to any. Growth counted, self-limited or not, at any temperature that the paper tried, unless one foreign solid stayed favoured. The figures are rev-vdW-DF2's. Its new cases are too few for a pass. Of 6 processes that grew the metal, it grew it in 3, but all of those are just old cases with one more dose. In 6 that grew an oxide or a nitride, it grew no metal, but nothing else either. For 7 precursors, its temperatures of decomposition were a mean 219 K from the published ones (42% of the absolute temperature; +162 K with its sign), or 120 K (23%; +40 K) if their carbon can become graphite, against 85 K for guessing their median. Many of the published ones are only upper bounds, and one is disputed. On the old cases, which are no test of the changes, it grew the metal in 19 of the 24 that did (RPBE in 4, and rev-vdW-DF2 in 2 if every adsorbate crowds every other), and wrongly in 3 of the 11 that didn't. It was off by 78 K (16%; +58 K) in 18 lowest reported temperatures of growth, against 47 K for guessing, and by 267 K (50%; +255 K) in 8 of decomposition, or 126 K (24%; +37 K) with graphite, against 86 K. Temperatures outside 50 to 650 °C count as those ends, and without graphite 9 of the 15 precursors didn't decompose below 650 °C. Most of the processes that grew the metal burn the ligands of Ru, Rh or Ir, and none confirms the model's growth from a chloride, or of a silicide or an aluminide. The model also missed our pass mark on published processes for Co, Cu, Ni, Pt, W and four nitrides, with no silicide or aluminide among them. They were listed beforehand, but the model was then changed after runs on closely related cycles, and a few weren't calculated. In rev-vdW-DF2 it grew the metal in 13 of 15 that did (7 if every adsorbate crowds every other, and 4 in RPBE), though two of those were only a Cu precursor's own decomposition. The count stayed at 13 until more of nitrogen's steps were added, which made it 14, but that came after these results had been seen, so the gain is no test. It grew the metal in just 2 of 12 more that had been set aside as poorer tests. It grew a conducting nitride in 2 of 10 that did, and only from 450 °C. Of 28 that gave an oxide, another nitride or nothing, it wrongly grew the conductor in 11 (4 with that crowding), and nothing in 14. With O₂ or O₃ as the only co-reactant, all 12 processes of Co, Cu, Ni and W really gave oxides, but it gave the metal in 7. It was off by a mean 122 K (23% of the absolute temperature; +89 K with its sign) in 11 lowest reported temperatures of growth, most of all on the nitrides, against 79 K for guessing their median. In 11 temperatures of decomposition, many only bounds and none on Cu or Ni, it was off by 264 K (51%; +264 K), or 135 K (26%; +84 K) with graphite, against 66 K. Those figures count as 650 °C the 2 that didn't grow below that, and the 7 that didn't decompose (1 with graphite)."], "members": [{"member": "Ir(C2H4)2Cp", "note": "With shared crowding, 50 K. At 300 °C rev-vdW-DF2 favours solid C after Ir(C2H4)2Cp, by 0.98 eV an atom; and C after Al(CH3)2Cl, by 1.80 eV an atom. The model keeps such atoms on top, for another dose to remove, so a real film may be less pure, or that solid. The precursor's carbon has no sink in the model's main runs, so any that stays shuts the face, and limits the growth by assumption. A lack of deposition by the precursor alone, or a window's upper end, is therefore no sign that it's stable. In the other limit, if its carbon can also become graphite with no barrier, which may be too easy, the precursor alone first goes on depositing at 425 °C in rev-vdW-DF2. Only bare C atoms and chains become graphite, so any other fragments can jam the face, and delay that by over 100 K.", "r²SCAN+rVV10": 275.0, "RPBE": 0.0}, {"member": "Ir(CH2CHCH2)(CO)3", "note": "With shared crowding, 25 K. The precursor's own deposition leaves 100 K of rev-vdW-DF2's window if its carbon can also become graphite with no barrier. At 300 °C, in most or all of the last cycles, rev-vdW-DF2 favours solid C after Ir(CH2CHCH2)(CO)3, by 1.87 eV an atom; and C after Al(CH3)2Cl, by 1.55 eV an atom. The model keeps such atoms on top, for another dose to remove, so a real film may be less pure, or that solid. Any metal from the precursor by itself grows at this compound face's rates, though it would soon cover the face, so such growth may be false. At 375 to 400 °C in rev-vdW-DF2; 375 to 400 °C in r²SCAN+rVV10; 400 °C in RPBE the deposit rises in step with the precursor's dose, though the precursor alone deposits almost nothing. That run has only the shared steps, and may crowd the precursor's own O, N or Si differently, so either result may be false. The precursor's carbon has no sink in the model's main runs, so any that stays shuts the face, and limits the growth by assumption. A lack of deposition by the precursor alone, or a window's upper end, is therefore no sign that it's stable. In the other limit, if its carbon can also become graphite with no barrier, which may be too easy, the precursor alone first goes on depositing at 275 °C in rev-vdW-DF2. Only bare C atoms and chains become graphite, so any other fragments can jam the face, and delay that by over 100 K. Growth counts as self-limited at 650 °C in optB88-vdW; 625 to 650 °C in RPBE, though it's unlimited at a lower temperature. Only thresholds tell the two apart, so it may still rise in step with the dose.", "rev-vdW-DF2": 175.0, "r²SCAN+rVV10": 175.0, "optB88-vdW": 100.0}, {"member": "Ir(CH2CHCH2)3", "note": "With shared crowding, 25 K. The precursor's own deposition leaves 125 K of rev-vdW-DF2's window if its carbon can also become graphite with no barrier. At 275 °C rev-vdW-DF2 favours solid C after Ir(CH2CHCH2)3, by 1.42 eV an atom; and C after Al(CH3)2Cl, by 1.58 eV an atom. The model keeps such atoms on top, for another dose to remove, so a real film may be less pure, or that solid. The precursor's carbon has no sink in the model's main runs, so any that stays shuts the face, and limits the growth by assumption. A lack of deposition by the precursor alone, or a window's upper end, is therefore no sign that it's stable. In the other limit, if its carbon can also become graphite with no barrier, which may be too easy, the precursor alone first goes on depositing at 275 °C in rev-vdW-DF2. Only bare C atoms and chains become graphite, so any other fragments can jam the face, and delay that by over 100 K. No calculated solid limits how fast AlHCl2 can leave, so that volatility is assumed.", "rev-vdW-DF2": 275.0, "r²SCAN+rVV10": 250.0, "RPBE": 0.0}, {"member": "Ir(EtCp)(cod)", "note": "The precursor's carbon has no sink in the model's main runs, so any that stays shuts the face, and limits the growth by assumption. A lack of deposition by the precursor alone, or a window's upper end, is therefore no sign that it's stable. In the other limit, if its carbon can also become graphite with no barrier, which may be too easy, the precursor alone first goes on depositing at 400 °C in rev-vdW-DF2. Only bare C atoms and chains become graphite, so any other fragments can jam the face, and delay that by over 100 K. Near or below the simulated amounts of AlCl*, DFT's layers rebuild the face or react, so their saturation is unsure, and a real face may go on reacting.", "rev-vdW-DF2": 0.0, "r²SCAN+rVV10": 0.0, "optB88-vdW": 0.0, "RPBE": 0.0}, {"member": "Ir(Me-amd)(CO)2", "note": "Any metal from the precursor by itself grows at this compound face's rates, though it would soon cover the face, so such growth may be false. As the precursor lands, a ligand already lets go of much of its hold on the metal, so its binding includes that, and its first barriers aren't those of the whole molecule. Whether a search finds such a form is partly chance, and can make similar precursors' binding differ by over 2 eV. The precursor's carbon has no sink in the model's main runs, so any that stays shuts the face, and limits the growth by assumption. A lack of deposition by the precursor alone, or a window's upper end, is therefore no sign that it's stable. In the other limit, if its carbon can also become graphite with no barrier, which may be too easy, the precursor alone first goes on depositing at 125 °C in rev-vdW-DF2. Only bare C atoms and chains become graphite, so any other fragments can jam the face, and delay that by over 100 K. At 125 °C in optB88-vdW the cycles don't settle, but swing, and their mean is given. Such swings need the model's uniform layer, and may not be real.", "rev-vdW-DF2": 0.0, "r²SCAN+rVV10": 0.0, "optB88-vdW": 0.0, "RPBE": 0.0}, {"member": "Ir(acac)(CO)2", "note": "Any metal from the precursor by itself grows at this compound face's rates, though it would soon cover the face, so such growth may be false. The precursor's carbon has no sink in the model's main runs, so any that stays shuts the face, and limits the growth by assumption. A lack of deposition by the precursor alone, or a window's upper end, is therefore no sign that it's stable. In the other limit, if its carbon can also become graphite with no barrier, which may be too easy, the precursor alone still stops up to 650 °C in rev-vdW-DF2. Other residues, or fragments that don't reach bare C, can still shut the face, so that is no sign of stability either. No calculated solid limits how fast AlHCl2 can leave, so that volatility is assumed.", "rev-vdW-DF2": 0.0, "r²SCAN+rVV10": 0.0, "RPBE": 125.0}, {"member": "Ir(acac)3", "note": "The precursor's carbon has no sink in the model's main runs, so any that stays shuts the face, and limits the growth by assumption. A lack of deposition by the precursor alone, or a window's upper end, is therefore no sign that it's stable. In the other limit, if its carbon can also become graphite with no barrier, which may be too easy, the precursor alone still stops up to 650 °C in rev-vdW-DF2. Other residues, or fragments that don't reach bare C, can still shut the face, so that is no sign of stability either. No calculated solid limits how fast AlHCl2 can leave, so that volatility is assumed. Near or below the simulated amounts of AlCl*, DFT's layers rebuild the face or react, so their saturation is unsure, and a real face may go on reacting.", "rev-vdW-DF2": 0.0, "r²SCAN+rVV10": 0.0, "optB88-vdW": 0.0, "RPBE": 0.0}, {"member": "IrCl(CO)3", "note": "Any metal from the precursor by itself grows at this compound face's rates, though it would soon cover the face, so such growth may be false. The precursor's carbon has no sink in the model's main runs, so any that stays shuts the face, and limits the growth by assumption. A lack of deposition by the precursor alone, or a window's upper end, is therefore no sign that it's stable. In the other limit, if its carbon can also become graphite with no barrier, which may be too easy, the precursor alone first goes on depositing at 250 °C in rev-vdW-DF2. Only bare C atoms and chains become graphite, so any other fragments can jam the face, and delay that by over 100 K. IrCl3 (which is assumed to be as volatile as IrI3) leaves as fast as its vapour pressure in the model allows at 575 to 650 °C in r²SCAN+rVV10. That rate is an upper bound, and the pressure can be several powers of ten off, so any etching, onset or end of growth there is unsure. Such swings need the model's uniform layer, and may not be real. In rev-vdW-DF2 at 175 to 400 °C a dose converts or removes nearly all of the main solid in the one layer within reach, so with a deeper reach it might go on. Near or below the simulated amounts of Cl*, DFT's layers rebuild the face or react, so their saturation is unsure, and a real face may go on reacting.", "rev-vdW-DF2": 0.0, "r²SCAN+rVV10": 0.0, "optB88-vdW": 0.0, "RPBE": 0.0}, {"member": "IrCp(CO)2", "note": "With shared crowding, 0 K. At 350 °C rev-vdW-DF2 favours solid C after IrCp(CO)2, by 1.66 eV an atom; and C after Al(CH3)2Cl, by 1.89 eV an atom. The model keeps such atoms on top, for another dose to remove, so a real film may be less pure, or that solid. The precursor's carbon has no sink in the model's main runs, so any that stays shuts the face, and limits the growth by assumption. A lack of deposition by the precursor alone, or a window's upper end, is therefore no sign that it's stable. In the other limit, if its carbon can also become graphite with no barrier, which may be too easy, the precursor alone first goes on depositing at 475 °C in rev-vdW-DF2. Only bare C atoms and chains become graphite, so any other fragments can jam the face, and delay that by over 100 K. Near or below the simulated amounts of Ir(Cp)*, DFT's layers rebuild the face or react, so their saturation is unsure, and a real face may go on reacting.", "rev-vdW-DF2": 50.0, "optB88-vdW": 0.0}, {"member": "IrF6", "note": "At 400 °C rev-vdW-DF2 favours solid AlF3 after IrF6, by 1.64 eV an atom; and C after Al(CH3)2Cl, by 1.56 eV an atom. The model keeps such atoms on top, for another dose to remove, so a real film may be less pure, or that solid. No calculated solid limits how fast AlHCl2 can leave, so that volatility is assumed. That rate is an upper bound, and the pressure can be several powers of ten off, so any etching, onset or end of growth there is unsure. At 250 and 300 to 350 °C in rev-vdW-DF2; 325 to 400 and 450 °C in r²SCAN+rVV10; 250 to 400 °C in optB88-vdW the cycles don't settle, but swing, and their mean is given. Such swings need the model's uniform layer, and may not be real. In rev-vdW-DF2 at 250 and 300 to 350 °C a dose converts or removes nearly all of the main solid in the one layer within reach, so with a deeper reach it might go on. Near or below the simulated amounts of F*, DFT's layers rebuild the face or react, so their saturation is unsure, and a real face may go on reacting.", "rev-vdW-DF2": 50.0, "r²SCAN+rVV10": 0.0, "optB88-vdW": 0.0}, {"member": "IrH(PF3)4", "note": "AlF or AlF3 leaves as fast as its vapour pressure in the model allows at 425 and 500 to 525 °C in r²SCAN+rVV10; 425 °C in optB88-vdW. That rate is an upper bound, and the pressure can be several powers of ten off, so any etching, onset or end of growth there is unsure.", "rev-vdW-DF2": 0.0, "r²SCAN+rVV10": 0.0, "optB88-vdW": 0.0, "RPBE": 0.0}]}]}